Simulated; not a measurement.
{"series": "The cleavage of fcc crystals on (1 1 1), with In on their sites, 1 in 4 cells", "what_changes": "the crystal", "about": "These values are gathered from the members' own records, and the series may have further members that aren't given here. A pair of members is compared in the methods that have both. The methods disagree on it if two put it in opposite orders, each by more than any stated margin, and it's otherwise too close to tell if one is within that margin. Signs are counted likewise. A percentage is null where the mean size is within the margin. Agreement between methods doesn't show that they're right.", "quantities": [{"quantity": "the change in the relaxed work of separation, in eV for each guest", "methods_and_checks": ["The work of separation is the energy to part the crystal at a cut, per unit area, and so is the sum of the two new faces' energies. The rigid one moves the two sides apart with no atom relaxed, and the traction is its slope with the opening. The relaxed work's change for each guest is the guest's energy on the new face less that in the crystal, which is the segregation energy in Rice and Wang's theory of embrittlement. A negative one weakens the crystal. The number of guests is fixed, as in a fast fracture, and every cell is neutral. r²SCAN relaxed a member in VASP 6.6.1 (a patched build), and any other functional is a single point on its structures, strained to its own lattice but for HSE06 and r²SCAN+rVV10. On the cases calculated so far, the main method missed its check against published measurements, most of them taken from abstracts or at second hand: against solutes' measured enthalpies of segregation to elements' surfaces, the sign was right in 63 of 69. The size was off by 85% (0.33 eV) at the median of 30, and typically 1.7 times the measured one, and the order was right in 87% of the pairs whose measurements differ by over 30%."], "members": [{"member": "Al", "r2SCAN": -0.94, "PBEsol": -0.76, "RPBE": -0.94, "r2SCAN+rVV10": -0.89}, {"member": "Cu", "r2SCAN": -1.34, "PBEsol": -1.28, "RPBE": -1.07, "r2SCAN+rVV10": -1.34}, {"member": "Rh", "note": "From either of two starts, a single point for PBEsol's value kept under half the moments of the state that it repeats, so it may be another magnetic state's. From either of two starts, a single point for RPBE's value kept under half the moments of the state that it repeats, so it may be another magnetic state's. r²SCAN gave the host's atoms at the faces moments of up to 0.41 μB, though the crystal isn't a magnet. It tends to overstate metals' magnetism.", "r2SCAN": -1.15, "PBEsol": -1.26, "RPBE": -1.09, "r2SCAN+rVV10": -1.2}, {"member": "Ir", "r2SCAN": -1.56, "PBEsol": -1.63, "RPBE": -1.55, "r2SCAN+rVV10": -1.61}, {"member": "Au", "r2SCAN": -0.59, "PBEsol": -0.57, "RPBE": -0.47, "r2SCAN+rVV10": -0.6}], "agreement": {"margin": 0.03, "all methods": {"on_each_member's_sign": {"agree": 5, "disagree": 0}, "on_each_pair's_order": {"agree": 9, "disagree": 0, "too_close_to_tell": 1}}, "PBEsol against r2SCAN": {"on_each_member's_sign": {"agree": 5, "disagree": 0}, "on_each_pair's_order": {"agree": 9, "disagree": 0, "too_close_to_tell": 1}, "mean_difference": 0.016, "mean_absolute_difference_as_percent_of_the_mean_size": 7.9, "mean_absolute_difference_in_changes_between_members_as_percent_of_their_mean_size": 30.3}, "RPBE against r2SCAN": {"on_each_member's_sign": {"agree": 5, "disagree": 0}, "on_each_pair's_order": {"agree": 9, "disagree": 0, "too_close_to_tell": 1}, "mean_difference": 0.092, "mean_absolute_difference_as_percent_of_the_mean_size": 8.2, "mean_absolute_difference_in_changes_between_members_as_percent_of_their_mean_size": 27.8}, "r2SCAN+rVV10 against r2SCAN": {"on_each_member's_sign": {"agree": 5, "disagree": 0}, "on_each_pair's_order": {"agree": 10, "disagree": 0}, "mean_difference": -0.012, "mean_absolute_difference_as_percent_of_the_mean_size": 2.9, "mean_absolute_difference_in_changes_between_members_as_percent_of_their_mean_size": 10.7}}}, {"quantity": "the change in the peak of the rigid traction, in per cent", "methods_and_checks": ["The work of separation is the energy to part the crystal at a cut, per unit area, and so is the sum of the two new faces' energies. The rigid one moves the two sides apart with no atom relaxed, and the traction is its slope with the opening. The relaxed work's change for each guest is the guest's energy on the new face less that in the crystal, which is the segregation energy in Rice and Wang's theory of embrittlement. A negative one weakens the crystal. The number of guests is fixed, as in a fast fracture, and every cell is neutral. r²SCAN relaxed a member in VASP 6.6.1 (a patched build), and any other functional is a single point on its structures, strained to its own lattice but for HSE06 and r²SCAN+rVV10. On the cases calculated so far, the main method missed its check against published measurements, most of them taken from abstracts or at second hand: against solutes' measured enthalpies of segregation to elements' surfaces, the sign was right in 63 of 69. The size was off by 85% (0.33 eV) at the median of 30, and typically 1.7 times the measured one, and the order was right in 87% of the pairs whose measurements differ by over 30%."], "members": [{"member": "Al", "r2SCAN": -23.0, "PBEsol": -17.5, "RPBE": -22.3, "r2SCAN+rVV10": -21.5}, {"member": "Cu", "r2SCAN": -19.4, "PBEsol": -17.6, "RPBE": -19.5, "r2SCAN+rVV10": -17.9}, {"member": "Rh", "note": "From either of two starts, a single point for PBEsol's value kept under half the moments of the state that it repeats, so it may be another magnetic state's. From either of two starts, a single point for RPBE's value kept under half the moments of the state that it repeats, so it may be another magnetic state's. r²SCAN gave the host's atoms at the faces moments of up to 0.41 μB, though the crystal isn't a magnet. It tends to overstate metals' magnetism.", "r2SCAN": -11.5, "PBEsol": -12.4, "RPBE": -12.8, "r2SCAN+rVV10": -10.9}, {"member": "Ir", "r2SCAN": -12.6, "PBEsol": -13.3, "RPBE": -14.2, "r2SCAN+rVV10": -12.1}, {"member": "Au", "r2SCAN": -19.0, "PBEsol": -16.2, "RPBE": -20.1, "r2SCAN+rVV10": -16.9}], "agreement": {"margin": 1.0, "all methods": {"on_each_member's_sign": {"agree": 5, "disagree": 0}, "on_each_pair's_order": {"agree": 7, "disagree": 0, "too_close_to_tell": 3}}, "PBEsol against r2SCAN": {"on_each_member's_sign": {"agree": 5, "disagree": 0}, "on_each_pair's_order": {"agree": 7, "disagree": 0, "too_close_to_tell": 3}, "mean_difference": 1.7, "mean_absolute_difference_as_percent_of_the_mean_size": 13.7, "mean_absolute_difference_in_changes_between_members_as_percent_of_their_mean_size": 54.7}, "RPBE against r2SCAN": {"on_each_member's_sign": {"agree": 5, "disagree": 0}, "on_each_pair's_order": {"agree": 9, "disagree": 0, "too_close_to_tell": 1}, "mean_difference": -0.68, "mean_absolute_difference_as_percent_of_the_mean_size": 5.6, "mean_absolute_difference_in_changes_between_members_as_percent_of_their_mean_size": 19.5}, "r2SCAN+rVV10 against r2SCAN": {"on_each_member's_sign": {"agree": 5, "disagree": 0}, "on_each_pair's_order": {"agree": 9, "disagree": 0, "too_close_to_tell": 1}, "mean_difference": 1.24, "mean_absolute_difference_as_percent_of_the_mean_size": 7.3, "mean_absolute_difference_in_changes_between_members_as_percent_of_their_mean_size": 13.8}}}]}